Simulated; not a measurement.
{"formula": "HfCrC", "space_group": "P-62m", "property": "surface energy and work function", "of": {"face": "(1 1 -2 0)", "terminations": ["2 Cr, with 3 C at 0.73 Å beneath it as cut", "Cr, with 2 Hf at 0.21 Å beneath it as cut"]}, "method": {"name": "r²SCAN on a slab", "program": "dft"}, "notes": ["The cut breaks 29.2 Hf–Cr (2.70 to 2.72 Å), 14.6 Hf–C (2.46 to 2.52 Å), 11.7 Cr–C (2.40 Å) and 11.7 Hf–Hf (3.23 Å) bonds per nm², for the two new faces together.", "The slab's two sides differ, so its energy and stress are their means, and any pair of numbers is in the order of the terminations.", "The slab is bare and stoichiometric. A learned potential (PET-OMat) chose its cut and starting positions, from which r²SCAN relaxed it, with its middle held.", "The values leave out spin–orbit coupling.", "The remaining notes are on the crystal's structure and ground state.", "r²SCAN can give a metal moments that are too large, or that the real one lacks, and can choose the wrong order."], "caution": "Some of these results are doubtful; see the notes after them.", "values": {"mean_surface_energy_J_per_m2": null, "work_function_eV": null}, "structure": {"cell": {"a": 6.16, "c": 3.207}, "sites": [["Hf", "3f", 0.409, 0, 0], ["Cr", "3g", 0.7619, 0, 0.5], ["C", "1a", 0, 0, 0], ["C", "2d", "1/3", "2/3", 0.5]], "relaxed_in": "r²SCAN", "starting_structure": "a guess, made by putting other elements into a known structure and scaling its cell", "slab": {"atoms": 36, "thickness_A": 12.3, "surface_cell": {"a": 3.21, "b": 10.67, "gamma": 90.0}}}, "ground_state": {"method": "r²SCAN", "program": "dft", "energy_above_hull_meV_per_atom": 506, "magnetic_order": "ferromagnetic"}, "notes_on_the_results": {"notes": ["Those differ slightly, which adds to the error of any difference between the runs, and can by itself fail a check.", "The slab, or the cell that it's set against, may not have kept the crystal's state of spins and orbitals. So its figures are unreliable, and none is given as a value."], "on_the_method": {"known_error": "None applies, since it gives no value."}}, "run_times": {"this_property": ["The learned potential PET-OMat, first guess at the structure, which DFT may not use (9 atoms): 10 s on 4 vCPUs (AMD EPYC).", "The learned potential PET-OMat, screening and relaxations of candidate slabs, 3 runs (at most 96 atoms): from 39 s (1 face) to 4.6 min (10 faces) on 16 vCPUs (AMD EPYC), summing to 7.7 min.", "r²SCAN relaxation in a fixed cell (18 atoms, 72 k-points, spin-polarised, cell with vacuum, 7 steps): 10 min on 16 vCPUs (AMD EPYC).", "r²SCAN single point, 8 runs (spin-polarised): from 20 s (9 atoms, 1,701 k-points) to 6.7 min (72 atoms, 51 k-points, cell with vacuum) on 16 vCPUs (AMD EPYC), summing to 16 min.", "r²SCAN relaxation in a fixed cell, 3 runs (spin-polarised, cell with vacuum): from 2.0 min (36 atoms, 36 k-points, 10 steps) to 7.7 min (72 atoms, 24 k-points, 8 steps) on 16 vCPUs (AMD EPYC), summing to 13 min.", "Together these used 13 vCPU-hours.", "These runs were for 4 cuts of its faces together."]}}